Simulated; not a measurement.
{"property": "segregation of a dopant, solute or vacancy to a planar fault", "host": "GaAs", "host_structure": "zinc-blende", "fault": "coherent twin boundary on (1 1 1)", "guest": "Tl on a site of Ga, neutral", "series": ["Guests on sites of Ga at the coherent twin boundary on (1 1 1) in zinc-blende GaAs"], "definition": "A segregation energy is that of the cell with the guest at a site, less that with it at the reference, 7.8 Å from the fault's middle. A negative one means that the fault binds the guest. The twin is a rotated one, which keeps the crystal's polarity. The record is for this charge alone, which needn't be the stable one.", "method": "r²SCAN in VASP 6.6.1, with plane waves and PAW, in a fixed periodic cell of 240 sites, in which the faults lie 16 Å apart and the guest 13.9 Å from its images. The learned potential PET-MAD, which knows no charge, relaxed 20 starts, with the guest or its neighbours pushed off each site. r²SCAN relaxed every atom, from each ideal site, shaken and without symmetry. It took the PAW files As, Ga and Tl_d, and our own optimiser moved the atoms. Any Bader charges are critic2's, on VASP's grid, and any moments are within the PAW spheres. The plane waves had a cutoff of 350 eV, with Gaussian smearing of 0.01 eV, and energies are taken to zero width. The k-mesh was 2×2×1, shifted off Γ. Each final structure was run with and without spin, unless it had closed shells and a gap of over 0.4 eV, and the lower state kept. HSE06 and PBEsol repeated the main sites as single points on r²SCAN's structures, at 350 and 350 eV. The structures were scaled by 1.002 for PBEsol, which brings the pure host to that functional's own volume. HSE06 began from r²SCAN's spin, at the one k-point (¼, ¼, ¼) and with a coarser grid for the orbitals, and its energies add r²SCAN's change from those to its own mesh and grid. There is no spin–orbit coupling, and no vibration or temperature. Neighbours are listed out to 3.00 Å, or to 1.22 times the nearest one's distance if that is more. The clean fault's and the perfect crystal's values are from smaller cells, with their own meshes and cutoffs.", "known_errors": "No segregation energy has been checked against a measurement. Wider or longer cells moved ten guests' energies by 0.003 eV (3%) on average, and at most by 0.019. A search with about three times the starts, and harder shakes, changed one of 32 cases drawn at random by over 0.01 eV: an interstitial H, by 0.08. None of those guests had a lone pair. Any checks and tests that are quoted were made in another program, our DFT code, on like cells. On 33 cases in semiconductors, the two programs' segregation energies differed on average by 0.005 eV (2%) in r²SCAN and 0.004 (2%) in HSE06, and at most by 0.04 of 1.5 eV.", "segregation_energy_on_the_site_nearest_the_fault's_middle_eV": {"r2SCAN": -0.035, "HSE06": -0.03, "PBEsol": -0.029}, "agreement": "The methods agree on the sign. They span 0.006, or 19% of their mean size.", "sites": [{"height_ang": -1.23, "segregation_energy_eV": {"r2SCAN": -0.035, "HSE06": -0.03, "PBEsol": -0.029}, "r2SCAN": {"without_the_guest": {"stacking": "hexagonal", "neighbours_ang": "3 As at 2.458, 1 As at 2.469"}, "neighbours_ang": "3 As at 2.638, 1 As at 2.646", "move_off_the_site_ang": 0.01, "bader_charge_e": 0.4, "gap_on_a_mesh_that_misses_the_band_edges_eV": 1.76}}, {"height_ang": 2.05, "segregation_energy_eV": {"r2SCAN": -0.005, "HSE06": -0.002, "PBEsol": -0.001}, "r2SCAN": {"without_the_guest": {"stacking": "cubic", "neighbours_ang": "4 As at 2.455"}, "neighbours_ang": "1 As at 2.633, 3 As at 2.639", "move_off_the_site_ang": 0.01, "bader_charge_e": 0.4, "gap_on_a_mesh_that_misses_the_band_edges_eV": 1.72}}, {"height_ang": -4.51, "segregation_energy_eV": {"r2SCAN": 0.004}, "r2SCAN": {"without_the_guest": {"stacking": "cubic", "neighbours_ang": "4 As at 2.456"}, "neighbours_ang": "4 As at 2.635", "move_off_the_site_ang": 0.01, "bader_charge_e": 0.4, "gap_on_a_mesh_that_misses_the_band_edges_eV": 1.77}}, {"height_ang": 5.33, "segregation_energy_eV": {"r2SCAN": 0.0}, "r2SCAN": {"without_the_guest": {"stacking": "cubic", "neighbours_ang": "4 As at 2.456"}, "neighbours_ang": "4 As at 2.635", "move_off_the_site_ang": 0.0, "bader_charge_e": 0.4, "gap_on_a_mesh_that_misses_the_band_edges_eV": 1.76}}, {"height_ang": -7.79, "role": "the reference", "stands_at_eV": 0.0, "r2SCAN": {"without_the_guest": {"stacking": "cubic", "neighbours_ang": "4 As at 2.456"}, "neighbours_ang": "4 As at 2.634", "move_off_the_site_ang": 0.0, "bader_charge_e": 0.4, "gap_on_a_mesh_that_misses_the_band_edges_eV": 1.76}}], "change_in_the_fault's_energy_for_each_percent_of_those_sites_mJ_per_m2": {"about": "It's an estimate for dilute guests spread at random, with no segregation. One part sums the energies on the 3 atomic planes of Ga nearest the fault, and is uncertain by about 0.2, from the reference alone. The other is from the fault's own stress, as each per cent changes the lattice by +0.097%, taken as alike along all axes.", "r2SCAN": -0.1, "its_parts": {"from_the_sites": -0.4, "from_the_lattice": 0.3}}, "relaxation_volume_at_the_reference_from_the_cell's_pressure_r2SCAN_ang3": 13.2, "clean_fault_r2SCAN": {"energy_mJ_per_m2": 24.1, "expansion_along_the_normal_ang": 0.014, "volume_for_each_site_ang3": 22.83}, "perfect_crystal_r2SCAN": {"space_group": "F-43m (216)", "unstrained_cell_to_which_the_indices_refer": {"a_ang": 5.672, "b_ang": 5.672, "c_ang": 5.672, "alpha": 90.0, "beta": 90.0, "gamma": 90.0}, "bulk_modulus_at_fixed_shape_and_sites_GPa": 74, "unstrained_gap_on_its_own_denser_mesh_eV": 0.98}, "structures_r2SCAN": {"about": "The atoms are those nearest the guest, in Å from it, with z along the fault's normal.", "cell_ang": [[12.032, -6.947, 0.0], [0.0, 13.893, 0.0], [0.0, 0.0, 32.775]], "at_a_height_of_-1.23_ang": ["Tl 0.000 0.000 0.000", "As 2.150 1.240 -0.893", "As 0.000 -2.483 -0.893", "As -2.150 1.241 -0.893", "As 0.000 -0.001 2.646", "Ga 2.035 3.508 -0.009", "Ga -2.034 3.508 -0.008", "Ga 4.056 0.007 -0.009", "Ga -2.021 -3.516 -0.009", "Ga 2.022 -3.516 -0.009", "Ga -4.056 0.007 -0.009", "Ga 2.027 1.171 3.326", "Ga -0.001 -2.343 3.326", "Ga -2.029 1.170 3.326", "Ga 0.000 -2.344 -3.327", "Ga -2.030 1.172 -3.327", "Ga 2.031 1.172 -3.327"], "at_the_reference": ["Tl 0.000 0.000 0.000", "As 2.149 1.241 -0.882", "As 0.000 -2.482 -0.882", "As -2.149 1.242 -0.882", "As 0.001 0.001 2.636", "Ga 4.054 0.004 -0.003", "Ga -2.024 -3.513 -0.003", "Ga 2.024 -3.512 -0.003", "Ga -4.054 0.004 -0.003", "Ga 2.030 3.510 -0.003", "Ga -2.030 3.510 -0.003", "Ga -2.026 -1.169 3.316", "Ga 2.029 -1.169 3.315", "Ga 0.001 2.343 3.316", "Ga 2.031 1.172 -3.318", "Ga -2.032 1.172 -3.317", "Ga 0.000 -2.346 -3.318"]}, "run_times": ["r²SCAN relaxation of the perfect crystal, in VASP (2 atoms): 119 s on 16 vCPUs (AMD EPYC).", "r²SCAN relaxation of a fault, with single points of it and of the perfect crystal, in VASP (20 atoms): 1,407 s on 32 vCPUs (AMD EPYC).", "a search of a guest's sites and forms on the learned potential PET-MAD (240 atoms): 79 s on 16 vCPUs (Intel Xeon).", "r²SCAN runs of the wide cell without a guest, in VASP, 2 runs (240 atoms): 1,092 to 3,618 s each on 32 vCPUs (AMD EPYC).", "r²SCAN relaxation and single point of a guest at one site, in VASP, 5 runs (240 atoms): 2,680 to 3,004 s each on 32 vCPUs (AMD EPYC, Intel Xeon).", "HSE06 single points on r²SCAN's structures, in VASP, 3 runs (240 atoms): 4,282 to 6,117 s each on 32 vCPUs (AMD EPYC).", "PBEsol search for the perfect crystal's volume, in VASP (2 atoms): 22 s on 16 vCPUs (Intel Xeon).", "PBEsol single points on r²SCAN's structures, in VASP, 3 runs (240 atoms): 352 to 470 s each on 32 vCPUs (AMD EPYC)."]}